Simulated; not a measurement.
{"reaction": "ScBr3 + HI → ScBr2I + HBr", "what": "Protolysis in the gas: the I of HI takes the place of Br on Sc, and that leaves with its H.", "about": "One reaction of two uncharged molecules in the gas. The first is a precursor for atomic layer or chemical vapour deposition, a fragment of one or the product of its earlier exchanges, and the other a co-reactant, etchant, by-product or radical that it may meet. Such reactions run where doses overlap, and are only analogues of those on a surface. The reaction was listed by rule, so the same pair may react faster in another way, and its molecules may never have been made. Each is taken as a monomer, though some, such as BH3 and many of Al's, dimerise. Formulas show which atoms are joined, and no multiple bonds.", "method": {"program": "PySCF 2.15.1, in Gaussian basis sets with density fitting. Elements beyond Kr have scalar-relativistic core potentials, and lighter ones no relativity.", "search": "The learned potential OrbMol-v2 searched each molecule's shapes, conformers and spins. It sought the path from random guesses with the bonds half made, and by drawing the free molecules together, and followed each saddle down on both sides. Isomers of one complex are taken to interconvert freely.", "structures": "The lowest few forms of each molecule and the lowest path's saddles were relaxed in ωB97X-D3(BJ), in def2-TZVP with def2-SVP on C and H. So were that path's intermediates, and the reactants' complex and the deepest one where the potential binds them by over 34 kJ/mol, in one whole spin. That functional also gave the harmonic vibrations (by finite differences), the dipoles, the Mayer bond orders and the Hirshfeld charges, whose free atoms are spherical, spin-restricted Hartree–Fock ones.", "energies": "Single points on those structures in def2-TZVPD, with no counterpoise correction. ωB97M-V is the main method, and each molecule has the spin that is lowest in it. Open shells are unrestricted, and so is a singlet saddle, pair's complex or molecule with a partly filled d shell, where ωB97X-D3(BJ) finds that lower. Those states were tested for stability only in that functional, from which the others start. The d⁰ molecules of Cr, Ru and Os were tested too, unless a doubt says otherwise, but are taken as open shells only where all four functionals prefer that by 8 kJ/mol or more, since exact exchange favours it. Other singlet molecules are restricted and untested. r²SCAN has no exact exchange, and usually puts barriers too low. Spin–orbit coupling is left out, but for the levels of free O, OH and halogen atoms, which are from separate first-order PBE0 runs in our DFT code.", "CCSD(T)": "On restricted Hartree–Fock orbitals with a frozen core, in def2-TZVPP, plus MP2's change on going to def2-QZVPP. It isn't extrapolated to a complete basis. Transition metals' outer s and p shells, and the d shells of Ga to Br and In to I, are correlated in these valence bases with no counterpoise correction, which overbinds their saddles and complexes (by up to 26 kJ/mol, or 39%, in a few tests in MP2).", "thermal_terms": "Ideal gases at 1 bar, of rigid rotors with unscaled harmonic vibrations, each in one conformer. The entropy of modes under about 100 cm⁻¹ is damped by Grimme's formula. All the methods share these terms.", "rates": "Transition-state theory from the free reactants over each saddle, with Eckart's tunnelling. That is in series with their meeting, as hard spheres 5 Å across, and with the products' parting, by detailed balance with such a meeting (or for a single product, with its falling apart at kT/h). They're forward rates, in the limit of high pressure, with any complex in a steady state. An error of 10 kJ/mol changes one eightfold at 300 °C. The shared entropies' error can be tenfold too, and isn't in the spread."}, "known_errors": ["Against measurements on small molecules, ωB97M-V missed three of our five marks. Its reaction enthalpies are off by 7 kJ/mol on average (8%) in 27 cases with no transition metal, which passed, and by 20 (24%) in 14 with one, which missed. Its 16 rates of abstraction are off threefold on average, which passed. Its 12 other rates are off twentyfold, and their changes between like cases by 106%, which missed. The worst are its only two of transition metals: Ti(NMe2)4 with NH3 is ten million times too slow, for no known reason, and Fe(CO)4 with H2, which changes spin, 20,000 times too fast. Its 20 activation energies are off by 7 kJ/mol (42%), which missed. In that order CCSD(T), which lacks that Ti case, is off by 6%, 16%, elevenfold, eightfold and 21%. Four more cases have no calculated rate. Nearly all the rates are of silanes and germanes, and none is of Mo, W, Ru, Rh or Ir, nor of an exchange between centres, a silylation, an addition to an oxo or a transfer of O.", "In 47 random cases with a rate, most of them small, a separate search from other random starts gave one over ten times higher in 1 (2%), by 300,000 times, and over ten times lower in 2.", "DFT refines only the potential's lowest saddle for a stage, unless that fails. "], "molecules": {"ScBr3": {"spin": "singlet", "reacting_bonds": ["Sc–Br 2.41 Å, order 1.12"], "charges_e": ["Sc +0.59"], "dipole_D": 0.01, "symmetry_number": 6}, "HI": {"spin": "singlet", "reacting_bonds": ["H–I 1.61 Å, order 0.99"], "dipole_D": 0.51, "symmetry_number": 1}, "ScBr2I": {"spin": "singlet", "reacting_bonds": ["Sc–I 2.61 Å, order 1.19"], "charges_e": ["Sc +0.55"], "dipole_D": 0.2, "symmetry_number": 2}, "HBr": {"spin": "singlet", "reacting_bonds": ["H–Br 1.42 Å, order 0.99"], "dipole_D": 0.95, "symmetry_number": 1}}, "reaction_enthalpy_at_298_K_kJ_mol": {"ωB97M-V": 13.6, "PW6B95-D3(BJ)": 11.3, "PBE0-D3(BJ)": 10.2, "r²SCAN-D4": 11.9, "CCSD(T)": 11.3, "range": "3.4 kJ/mol, 29% of their mean size", "signs": "agree"}, "of_which_zero_point_kJ_mol": 1.4, "reaction_entropy_at_298_K_J_mol_K": 7.9, "ωB97M-V_reaction_free_energy_at_1_bar_kJ_mol": {"100 °C": 10.7, "200 °C": 10.0, "300 °C": 9.3, "400 °C": 8.6}, "paths": [{"whole_spin": "singlet", "tries": 64, "path": "The lowest found. A lower one may exist.", "stages": [{"no_barrier": "On the potential the free products can fall together into the reactants' complex with no barrier. ωB97X-D3(BJ) single points at 21 places on that approach, from +1 to -86 kJ/mol over those molecules in their lowest spins, show none over 4 kJ/mol, though one between two of them wouldn't show, and that functional and basis tend to bind more than ωB97M-V does."}], "lowest_complexes_found": [{"what": "the reactants' complex", "enthalpy_over_the_free_reactants_at_298_K_kJ_mol": {"ωB97M-V": -55.5, "PW6B95-D3(BJ)": -57.9, "PBE0-D3(BJ)": -59.1, "r²SCAN-D4": -56.7, "range": "3.6 kJ/mol, 6% of their mean size", "signs": "agree"}, "entropy_at_298_K_J_mol_K": -123.1, "parting": ["Sc–Br 2.42 Å, order 1.08", "H–I 1.61 Å, order 0.96"], "forming": ["Sc–I 2.88 Å, order 0.47", "H–Br 4.17 Å, order 0.00"], "charge_on_the_first_reactants_atoms_e": -0.32}]}], "rates": {"no_saddle": "The methods enter only by the reaction's free energy, so their agreement says nothing of the rate's error.", "°C": [100, 200, 300, 400], "log10_rate_constant_cm3_per_molecule_and_s": {"ωB97M-V": [-11.1, -10.7, -10.4, -10.2], "PW6B95-D3(BJ)": [-10.8, -10.4, -10.2, -10.1], "PBE0-D3(BJ)": [-10.6, -10.3, -10.1, -10.0], "r²SCAN-D4": [-10.8, -10.5, -10.2, -10.1], "CCSD(T)": [-10.8, -10.4, -10.2, -10.1], "range": [0.5, 0.4, 0.3, 0.2]}, "ωB97M-V_log10_chance_per_collision": [-1.5, -1.1, -0.8, -0.7], "ωB97M-V_limited_at_300_°C_by": "the products' parting, so this is only a ceiling, and the need to line up can make the real rate far lower"}, "run_times": ["search over shapes, conformers and spins, with the learned potential OrbMol-v2, 4 runs (2 to 4 atoms): 7 to 17 s each on 4 vCPUs (AMD EPYC, Intel Xeon).", "ωB97X-D3(BJ) relaxations and vibrations, and single points in four functionals, in PySCF, 2 runs (4 atoms): 132 to 143 s each on 8 vCPUs (AMD EPYC).", "ωB97X-D3(BJ) relaxations and vibrations, and single points in four functionals, in PySCF, 2 runs (2 atoms): 10 to 11 s each on 4 vCPUs (AMD EPYC).", "search for a reaction's path, with the learned potential OrbMol-v2 (6 atoms): 79 s on 16 vCPUs (AMD EPYC).", "ωB97X-D3(BJ) single points along a path, in PySCF (6 atoms): 224 s on 8 vCPUs (AMD EPYC).", "ωB97X-D3(BJ) relaxation of a complex, its vibrations, and single points in four functionals, in PySCF (6 atoms): 521 s on 8 vCPUs (AMD EPYC).", "CCSD(T) in a triple-zeta basis, and MP2 in that and a quadruple-zeta one, in PySCF, 2 runs (4 atoms): 346 to 622 s each on 8 vCPUs (AMD EPYC).", "CCSD(T) in a triple-zeta basis, and MP2 in that and a quadruple-zeta one, in PySCF, 2 runs (2 atoms): 5 to 6 s each on 4 vCPUs (AMD EPYC)."]}